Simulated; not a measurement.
{"series": "The ideal strength of hcp crystals in tension along [1 0 -1 1]", "what_changes": "the crystal", "about": "These values are gathered from the members' own records, and the series may have further members that aren't given here. A pair of members is compared in the methods that have both. The methods disagree on it if two put it in opposite orders, each by more than any stated margin, and it's otherwise too close to tell if one is within that margin. Signs are counted likewise. A percentage is null where the mean size is within the margin. Agreement between methods doesn't show that they're right.", "quantities": [{"quantity": "the peak stress, in GPa", "methods_and_checks": ["The ideal strength is the first peak of the true stress against the engineering strain, along a path that keeps the cell's periodicity and the symmetry that the load leaves. It is an upper bound for a crystal with no defects, and real ones usually fail far below it. Each functional followed its own path in VASP 6.6.1 (a patched build). On the cases calculated so far, the main method missed its check against published measurements, most of them taken from abstracts or at second hand: the limit in tension should be at least the strength of the best whiskers, nanowires and sheets, and was 2.4 times that at the median of 31 axes. But it was over 10% below in 5, mostly fcc metals along [1 1 0], whose measurements are themselves doubtful. Over all, the order was right in 84% of the pairs whose measurements differ by over 30%."], "members": [{"member": "hcp Co", "note": "r²SCAN wrongly puts hcp Co 33 meV an atom above fcc, and in it the basal planes gain about 4 meV an atom by pairing up, even with no load. Where the load's symmetry allows, its path falls into that form, so an early peak of its own is probably the functional's fault.", "PBEsol": 17.7, "r2SCAN": 8.19, "RPBE": 12.8}, {"member": "hcp Ru", "r2SCAN": 29.4, "PBEsol": 30.7, "RPBE": 26.1}], "agreement": {"margin": 0.2, "all methods": {"on_each_member's_sign": {"agree": 2, "disagree": 0}, "on_each_pair's_order": {"agree": 1, "disagree": 0}}, "r2SCAN against PBEsol": {"on_each_member's_sign": {"agree": 2, "disagree": 0}, "on_each_pair's_order": {"agree": 1, "disagree": 0}, "mean_difference": -5.41, "mean_absolute_difference_as_percent_of_the_mean_size": 22.3, "mean_absolute_difference_in_changes_between_members_as_percent_of_their_mean_size": 63.2}, "RPBE against PBEsol": {"on_each_member's_sign": {"agree": 2, "disagree": 0}, "on_each_pair's_order": {"agree": 1, "disagree": 0}, "mean_difference": -4.75, "mean_absolute_difference_as_percent_of_the_mean_size": 19.6, "mean_absolute_difference_in_changes_between_members_as_percent_of_their_mean_size": 2.3}}}, {"quantity": "the strain at the peak, in per cent", "methods_and_checks": ["The ideal strength is the first peak of the true stress against the engineering strain, along a path that keeps the cell's periodicity and the symmetry that the load leaves. It is an upper bound for a crystal with no defects, and real ones usually fail far below it. Each functional followed its own path in VASP 6.6.1 (a patched build). On the cases calculated so far, the main method missed its check against published measurements, most of them taken from abstracts or at second hand: the limit in tension should be at least the strength of the best whiskers, nanowires and sheets, and was 2.4 times that at the median of 31 axes. But it was over 10% below in 5, mostly fcc metals along [1 1 0], whose measurements are themselves doubtful. Over all, the order was right in 84% of the pairs whose measurements differ by over 30%."], "members": [{"member": "hcp Co", "note": "r²SCAN wrongly puts hcp Co 33 meV an atom above fcc, and in it the basal planes gain about 4 meV an atom by pairing up, even with no load. Where the load's symmetry allows, its path falls into that form, so an early peak of its own is probably the functional's fault.", "PBEsol": 7.5, "r2SCAN": 6.2, "RPBE": 6.6}, {"member": "hcp Ru", "r2SCAN": 10.0, "PBEsol": 10.0, "RPBE": 9.6}], "agreement": {"margin": 2.0, "all methods": {"on_each_member's_sign": {"agree": 2, "disagree": 0}, "on_each_pair's_order": {"agree": 1, "disagree": 0}}, "r2SCAN against PBEsol": {"on_each_member's_sign": {"agree": 2, "disagree": 0}, "on_each_pair's_order": {"agree": 1, "disagree": 0}, "mean_difference": -0.65, "mean_absolute_difference_as_percent_of_the_mean_size": 7.4, "mean_absolute_difference_in_changes_between_members_as_percent_of_their_mean_size": 52.0}, "RPBE against PBEsol": {"on_each_member's_sign": {"agree": 2, "disagree": 0}, "on_each_pair's_order": {"agree": 1, "disagree": 0}, "mean_difference": -0.65, "mean_absolute_difference_as_percent_of_the_mean_size": 7.4, "mean_absolute_difference_in_changes_between_members_as_percent_of_their_mean_size": 20.0}}}]}